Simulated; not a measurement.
{"formula": "CaTi2O5", "space_group": "C2", "property": "elastic stiffness", "method": {"name": "r²SCAN, from the stresses under small strains with the atoms relaxed, at 0 K", "program": "dft", "known_error": "In our tests of r²SCAN on semiconductors and insulators without moments, the bulk modulus was typically 6% from the measured one (167 crystals), and the shear modulus 4%, mostly too high (57)."}, "notes": ["The remaining notes are on the crystal's structure and ground state.", "The gap in r²SCAN is typically 20 to 30% too narrow, by our tests."], "caution": "Some of these results are doubtful; see the notes after them.", "values": {"bulk_modulus_GPa": null, "shear_modulus_GPa": null, "young_modulus_GPa": null, "poisson_ratio": null, "elastically_stable": null, "elastic_constants_GPa": null, "density_g_per_cm3": 3.77}, "structure": {"cell": {"a": 16.836, "b": 3.795, "c": 9.074, "beta": 100.66}, "sites": [["Ca", "2a", 0, 0, 0], ["Ca", "4c", 0.1613, 0.9964, 0.5229], ["Ti", "4c", 0.0404, 0.5142, 0.7061], ["Ti", "4c", 0.1551, 0.494, 0.1916], ["Ti", "4c", 0.2075, 0.4923, 0.8706], ["O", "2b", 0, 0.494, 0.5], ["O", "4c", 0.0448, 0.993, 0.7195], ["O", "4c", 0.0447, 0.4928, 0.1776], ["O", "4c", 0.1135, 0.4931, 0.9359], ["O", "4c", 0.1568, 0.4947, 0.6751], ["O", "4c", 0.1696, 0.9937, 0.1654], ["O", "4c", 0.1956, 0.4951, 0.3889], ["O", "4c", 0.2376, 0.993, 0.8936]], "relaxed_in": "r²SCAN", "starting_structure": "a guess, made by putting other elements into another crystal's structure, and relaxing or resizing it with learned potentials"}, "ground_state": {"method": "r²SCAN", "program": "dft", "energy_above_hull_meV_per_atom": 44, "magnetic_order": "none"}, "notes_on_the_results": {"notes": ["A strain of about 1% moves atoms by up to 0.48 Å, and that cell ends about 3 meV per atom below the relaxed crystal. So the crystal is unstable, or only a small barrier keeps it from a lower structure, and there are no reliable elastic constants. Atoms of the site Ca1, counting that element's sites in the structure's order, move furthest, one of them roughly along [10−1], under the strain ε₂ = +1%, ε₄ = −1.5% (x along a and y in the plane of a and b).", "A linear fit to the stresses all the same gives, in GPa, C₁₁ = 194, C₁₂ = 112, C₁₃ = 107, C₂₂ = 312, C₂₃ = 125, C₃₃ = 177, C₄₄ = 91.1, C₅₅ = 48.1, C₆₆ = 72.9, C₁₅ = 2.8, C₂₅ = −3.9, C₃₅ = −8.5, C₄₆ = −5.3 (atoms relaxed under strains of about 1%, x along a and y in the plane of a and b). Hill's mean of those gives a bulk modulus of 147 GPa and a shear modulus of 61.3 GPa. These numbers may be far off, and don't count as results.", "That fit includes the lower structure's stress, so its numbers aren't this crystal's.", "The remaining notes are on the crystal's structure and ground state.", "The crystal lies 44 meV per atom above another structure of this formula, one built by analogy with a form of CaGe₂O₅, in space group Pbam."]}, "run_times": {"this_property": ["r²SCAN relaxation in a fixed cell for the elastic constants, 8 runs (24 atoms, 80 k-points): from 34 s (6 steps) to 2.2 min (10 steps) on 16 vCPUs (AMD EPYC), summing to 9.2 min."]}}